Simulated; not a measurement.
{"subject": "Diffusion of P along the coincidence interface of Cu(111) with N-terminated TiN(111)", "series": ["Solutes and the host's own atoms diffusing along the coincidence interface of Cu(111) with N-terminated TiN(111), in which the moving element changes", "Diffusion of P along interfaces of Cu (fcc), in which the liner or cap changes"], "method": "Plane-wave PAW r²SCAN, at a cutoff of 510 eV, with no spin–orbit coupling, zero-point energy, tunnelling or entropy. The periodic cell has 147 sites and one defect, 8.8 Å from its images. Its size is fixed, as are the atoms at its second interface, 14.0 Å away through the Cu and 8.9 Å on the other side. The perfect crystal's cell has 108 sites, and meshes that are about as dense. A learned potential proposed the defect's forms and the hops between them, some of several atoms at once, from 4.5 Å into the Cu, where heights are negative, to 1.0 Å beyond the interface. The guest wasn't tried on the sites of the TiN or inside that, where it may lie lower. An optimiser of ours then relaxed on r²SCAN's forces the forms that might be lowest, and the forms and saddles of the lowest routes, aiming at 0.03 eV/Å, on 6 k-points and with a Gaussian smearing of 0.25 eV. Those runs had no spin. It passed by those of the host's hops that the potential, corrected by the case's DFT results, put about 0.3 eV or more under their route's top. For some lesser hop it found only a path that stays under the route's top, and no saddle. Hops in which atoms pass from site to site in a ring round the cell were left out. Each relaxed hop was traced from end to end, in steps that move no atom by more than about 1 Å, so a short one may have no points but its ends and its top. No frequencies were calculated. Each energy is a single point on 36 k-points, with a search for lower electronic states, extrapolated from a smearing of 0.15 eV. There the program solves a few k-points and interpolates to the rest, and the search's trials take a coarser mesh. The other methods are such single points on r²SCAN's deciding structures, on 36 k-points, scaled to their own volume of Cu: PBEsol (480 eV, lengths × 0.9964) and RPBE (480 eV, lengths × 1.0269). Lengths, charges and moments are r²SCAN's. A route is a chain of hops that carries P on without end, at least partly along the named direction, and its migration barrier is its highest point over that defect's lowest form. A guest and its vacancy or extra atom travel together, within about half the cell's width, so routes on which they part are left out. Each activation energy counts from the lowest state in its own cell, so where the interface binds the mover it can have a higher one than the crystal and still carry more. An activation energy adds the cost of forming that defect from the lowest state of P in the same cell, with the host's atoms taken from or given to the perfect crystal.", "known_errors": "In random cases without a gap, a second search, twice as hard and on another potential, changed the easiest direction's value by 0.03 eV on average (2% of the mean value), and by over 0.1 eV in 4 of 32, and the other direction's by 0.02 eV on average (1% of the mean value), and by over 0.1 eV in 3 of 32. In tests, mostly of metals' grain boundaries, a new search in a cell of about twice the area changed the easiest direction's value by 0.15 eV on average (8% of the mean value), and by over 0.1 eV in 7 of 12, and the other direction's by 0.13 eV on average (6% of the mean value), and by over 0.1 eV in 3 of 11. One ordered boundary or interface at 0 K isn't a real one, which is more disordered and has many routes.", "lab_check": "This sort missed its lab check, of activation energies along wires' interfaces. Differences between liners or caps were off by 0.39 eV, or 128% of their measured size. Real liners and caps are often amorphous, and ours are crystals.", "clean_interface": {"method": "r²SCAN", "surface_cells_of_wire_and_partner": [4, 3], "angle_between_their_shortest_lattice_vectors_deg": 30.0, "wire_strain_percent": 0, "partner_principal_strains_percent": [-2.4, -2.4], "wire_thickness_A": 14.0, "partner_thickness_A": 8.9, "wire_atoms_in_a_full_layer": 12, "wire_atoms_added_at_the_interface": 0, "wires_outer_layers": [{"atoms": 12, "spacing_from_the_partners_first_layer_A": 1.69}], "pairs_across_the_interface": {"Cu-N": {"shortest_A": 1.9, "within_2.44_A": {"pairs_per_nm2": 31.6, "mean_A": 2.13}}, "Cu-Ti": {"shortest_A": 2.81, "within_3.5_A": {"pairs_per_nm2": 27.1, "mean_A": 3.06}}}, "work_of_separation_J_m2": 2.07, "work_of_parting_one_layer_within_the_wire_J_m2": 3.47, "found_by": "learned potentials' searches over translations and the number of the wire's atoms, with the lowest forms relaxed in r²SCAN. The orientation and termination were chosen, and the interface was kept sharp."}, "doubts": ["Some of these results are doubtful; see the notes after them."], "in_the_perfect_crystal": [{"defect": "P on a site", "searched": {"PET-MAD": {"starts": 5, "forms": 1}, "r²SCAN": {"forms": 1}}, "forms": [{"form": "A", "P": {"neighbours_A": {"Cu": [2.53, 2.53, 2.53, 2.53, 2.53, 2.53, 2.53, 2.53, 2.53, 2.53, 2.53, 2.53]}, "next_atom_beyond_those_A": 3.6, "Voronoi_volume_A3": 11.4, "from_the_nearest_Cu_site_A": 0.0, "Bader_charge_e": -0.57}, "over_the_lowest_form_eV": {"r²SCAN": 0.0}}], "lowest_form_over_the_lowest_state_of_P_here_eV": {"r²SCAN": 0.0, "PBEsol": 0.0, "RPBE": 0.0}}, {"defect": "P in place of Cu, with one Cu vacancy", "searched": {"PET-MAD": {"starts": 20, "forms": 5, "paths": 9}, "r²SCAN": {"forms": 1, "paths": 2}}, "forms": [{"form": "A", "P": {"neighbours_A": {"Cu": [2.48, 2.48, 2.48, 2.48, 2.5, 2.53, 2.53, 2.53, 2.53, 2.53, 2.54]}, "next_atom_beyond_those_A": 3.59, "Voronoi_volume_A3": 12.0, "from_the_nearest_Cu_site_A": 0.01, "Bader_charge_e": -0.57}, "emptiest_Cu_site_before_it_was_emptied": {"neighbours_A": {"Cu": [2.53, 2.53, 2.53, 2.53, 2.53, 2.53, 2.53, 2.53, 2.53, 2.53, 2.53, 2.53]}, "next_atom_beyond_those_A": 3.58, "Voronoi_volume_A3": 11.4}, "nearest_atom_to_that_site_now_A": 2.47, "P_to_that_A": 2.52, "over_the_lowest_form_eV": {"r²SCAN": 0.0}}], "lowest_form_over_the_lowest_state_of_P_here_eV": {"r²SCAN": 0.88, "PBEsol": 1.01, "RPBE": 0.78}, "main_hops": [{"hop": 1, "between_forms": ["A", "A"], "atoms_that_move_A": [["P", 2.52]], "P_at_the_top": {"neighbours_A": {"Cu": [2.25, 2.25, 2.26, 2.26]}, "next_atom_beyond_those_A": 2.73, "Voronoi_volume_A3": 14.1, "Bader_charge_e": -0.41}, "top_over_its_two_ends_eV": {"r²SCAN": [0.6, 0.6]}, "top_over_the_lowest_form_eV": {"r²SCAN": 0.6}}, {"hop": 2, "between_forms": ["A", "A"], "atoms_that_move_A": [["Cu", 2.42]], "Cu_at_the_top": {"neighbours_A": {"P": [2.25], "Cu": [2.34, 2.36, 2.37, 2.68, 2.68, 2.79, 2.79]}, "next_atom_beyond_those_A": 3.22, "Voronoi_volume_A3": 14.4, "Bader_charge_e": 0.15}, "top_over_its_two_ends_eV": {"r²SCAN": [0.62, 0.62]}, "top_over_the_lowest_form_eV": {"r²SCAN": 0.62}}], "lowest_route_in_any_direction": {"hops_in_a_repeat": 4, "repeat_A": 2.53, "highest_hop": 2, "migration_barrier_eV": {"r²SCAN": 0.62, "PBEsol": 0.63, "RPBE": 0.51}}}, {"defect": "P as an interstitial, or on a site beside an interstitial Cu atom", "searched": {"PET-MAD": {"starts": 59, "forms": 5, "paths": 168}, "r²SCAN": {"forms": 1, "paths": 2, "further_tops_looked_at": 1}}, "forms": [{"form": "A", "P": {"neighbours_A": {"Cu": [2.06, 2.15, 2.15, 2.15, 2.16, 2.39]}, "next_atom_beyond_those_A": 2.72, "Voronoi_volume_A3": 9.7, "from_the_nearest_Cu_site_A": 1.21, "Bader_charge_e": -0.43}, "host_atoms_well_off_their_sites": 1, "over_the_lowest_form_eV": {"r²SCAN": 0.0}}], "lowest_form_over_the_lowest_state_of_P_here_eV": {"r²SCAN": 2.29, "PBEsol": 2.42, "RPBE": 1.87}, "main_hops": [{"hop": 1, "between_forms": ["A", "A"], "atoms_that_move_A": [["P", 1.71], ["Cu", 1.21]], "P_at_the_top": {"neighbours_A": {"Cu": [2.02, 2.02, 2.27, 2.28, 2.28, 2.28]}, "next_atom_beyond_those_A": 2.79, "Voronoi_volume_A3": 9.8, "Bader_charge_e": -0.4}, "top_over_its_two_ends_eV": {"r²SCAN": [0.63, 0.63]}, "top_over_the_lowest_form_eV": {"r²SCAN": 0.63}}], "lowest_route_in_any_direction": {"hops_in_a_repeat": 2, "repeat_A": 2.53, "highest_hop": 1, "migration_barrier_eV": {"r²SCAN": 0.63, "PBEsol": 0.64, "RPBE": 0.55}}}], "at_the_interface": [{"defect": "P on a site", "searched": {"PET-MAD": {"starts": 20, "forms": 4}, "r²SCAN": {"forms": 1}}, "forms": [{"form": "A", "P": {"height_A": -0.87, "neighbours_A": {"N": [1.72]}, "next_atom_beyond_those_A": 2.47, "Voronoi_volume_A3": 10.2, "from_the_nearest_Cu_site_A": 0.08, "Bader_charge_e": 0.3}, "over_the_lowest_form_eV": {"r²SCAN": 0.0}}], "lowest_form_over_the_lowest_state_of_P_here_eV": {"r²SCAN": 0.0, "PBEsol": 0.0, "RPBE": 0.0}}, {"defect": "P in place of Cu, with one Cu vacancy", "searched": {"PET-MAD": {"starts": 96, "forms": 66, "paths": 143}, "r²SCAN": {"forms": 7, "paths": 4, "further_tops_looked_at": 6}}, "forms": [{"form": "A", "P": {"height_A": -0.9, "neighbours_A": {"N": [1.72]}, "next_atom_beyond_those_A": 2.42, "Voronoi_volume_A3": 10.6, "from_the_nearest_Cu_site_A": 0.07, "Bader_charge_e": 0.32}, "emptiest_Cu_site_before_it_was_emptied": {"height_A": -0.81, "neighbours_A": {"N": [2.17, 2.18]}, "next_atom_beyond_those_A": 2.51, "Voronoi_volume_A3": 10.9}, "nearest_atom_to_that_site_now_A": 2.19, "P_to_that_A": 2.59, "over_the_lowest_form_eV": {"r²SCAN": 0.0}}, {"form": "B", "P": {"height_A": -0.9, "neighbours_A": {"N": [1.72]}, "next_atom_beyond_those_A": 2.41, "Voronoi_volume_A3": 10.7, "from_the_nearest_Cu_site_A": 0.06, "Bader_charge_e": 0.32}, "emptiest_Cu_site_before_it_was_emptied": {"height_A": -0.81, "neighbours_A": {"N": [2.17, 2.18]}, "next_atom_beyond_those_A": 2.51, "Voronoi_volume_A3": 10.9}, "nearest_atom_to_that_site_now_A": 2.18, "P_to_that_A": 2.52, "over_the_lowest_form_eV": {"r²SCAN": 0.03}}, {"form": "C", "P": {"height_A": -1.42, "neighbours_A": {"Cu": [2.23, 2.24, 2.26, 2.36, 2.41, 2.46, 2.53, 2.59], "N": [2.7, 2.84]}, "next_atom_beyond_those_A": 3.23, "Voronoi_volume_A3": 11.4, "from_the_nearest_Cu_site_A": 0.63, "Bader_charge_e": -0.36}, "emptiest_Cu_site_before_it_was_emptied": {"height_A": -0.81, "neighbours_A": {"N": [2.17, 2.18]}, "next_atom_beyond_those_A": 2.51, "Voronoi_volume_A3": 10.9}, "nearest_atom_to_that_site_now_A": 2.09, "P_to_that_A": 2.69, "over_the_lowest_form_eV": {"r²SCAN": 0.75}}, {"form": "D", "P": {"height_A": -1.41, "neighbours_A": {"Cu": [2.23, 2.24, 2.25, 2.37, 2.45, 2.47, 2.53, 2.55], "N": [2.72, 2.8]}, "next_atom_beyond_those_A": 3.25, "Voronoi_volume_A3": 11.5, "from_the_nearest_Cu_site_A": 0.61, "Bader_charge_e": -0.36}, "emptiest_Cu_site_before_it_was_emptied": {"height_A": -0.81, "neighbours_A": {"N": [2.17, 2.18]}, "next_atom_beyond_those_A": 2.51, "Voronoi_volume_A3": 10.9}, "nearest_atom_to_that_site_now_A": 2.2, "P_to_that_A": 2.67, "over_the_lowest_form_eV": {"r²SCAN": 0.76}}, {"form": "E", "P": {"height_A": -1.41, "neighbours_A": {"Cu": [2.23, 2.25, 2.25, 2.38, 2.39, 2.5, 2.54, 2.54], "N": [2.73, 2.78]}, "next_atom_beyond_those_A": 3.29, "Voronoi_volume_A3": 11.4, "from_the_nearest_Cu_site_A": 0.6, "Bader_charge_e": -0.36}, "emptiest_Cu_site_before_it_was_emptied": {"height_A": -0.81, "neighbours_A": {"N": [2.17, 2.18]}, "next_atom_beyond_those_A": 2.51, "Voronoi_volume_A3": 10.9}, "nearest_atom_to_that_site_now_A": 2.2, "P_to_that_A": 2.64, "over_the_lowest_form_eV": {"r²SCAN": 0.79}}, {"form": "F", "P": {"height_A": -1.41, "neighbours_A": {"Cu": [2.23, 2.23, 2.24, 2.39, 2.42, 2.45, 2.54, 2.59], "N": [2.73, 2.77]}, "next_atom_beyond_those_A": 3.24, "Voronoi_volume_A3": 11.5, "from_the_nearest_Cu_site_A": 0.61, "Bader_charge_e": -0.36}, "emptiest_Cu_site_before_it_was_emptied": {"height_A": -0.96, "neighbours_A": {"N": [1.9], "Cu": [2.44, 2.44, 2.44, 2.51, 2.51, 2.51, 2.56, 2.56, 2.56]}, "next_atom_beyond_those_A": 3.3, "Voronoi_volume_A3": 10.6}, "nearest_atom_to_that_site_now_A": 1.9, "P_to_that_A": 2.66, "over_the_lowest_form_eV": {"r²SCAN": 1.27}}], "main_hops": [{"hop": 1, "between_forms": ["C", "D"], "atoms_that_move_A": [["P", 2.69]], "P_at_the_top": {"height_A": -1.49, "neighbours_A": {"Cu": [2.11, 2.17, 2.26, 2.28, 2.29], "N": [2.6]}, "next_atom_beyond_those_A": 3.04, "Voronoi_volume_A3": 13.2, "Bader_charge_e": -0.27}, "top_over_its_two_ends_eV": {"r²SCAN": [0.53, 0.51]}, "top_over_the_lowest_form_eV": {"r²SCAN": 1.28}}, {"hop": 2, "between_forms": ["D", "F"], "atoms_that_move_A": [["Cu", 2.26]], "Cu_at_the_top": {"height_A": -0.72, "neighbours_A": {"N": [2.12, 2.34, 2.51], "P": [2.29], "Cu": [2.48, 2.51, 2.58, 2.64], "Ti": [2.65]}, "next_atom_beyond_those_A": 3.1, "Voronoi_volume_A3": 12.6, "Bader_charge_e": 0.48}, "top_over_its_two_ends_eV": {"r²SCAN": [0.57, 0.06]}, "top_over_the_lowest_form_eV": {"r²SCAN": 1.33}}, {"hop": 3, "between_forms": ["E", "F"], "atoms_that_move_A": [["Cu", 2.12]], "Cu_at_the_top": {"height_A": -0.7, "neighbours_A": {"N": [2.22, 2.27, 2.4], "P": [2.31], "Cu": [2.46, 2.48, 2.68, 2.74], "Ti": [2.63]}, "next_atom_beyond_those_A": 3.08, "Voronoi_volume_A3": 12.7, "Bader_charge_e": 0.48}, "top_over_its_two_ends_eV": {"r²SCAN": [0.55, 0.07]}, "top_over_the_lowest_form_eV": {"r²SCAN": 1.34}}], "lowest_route_along_[-101]": {"hops_in_a_repeat": 8, "repeat_A": {"[-101]": 5.06, "[1-21]": 0.0}, "highest_hop": 3, "migration_barrier_eV": {"r²SCAN": 1.34, "PBEsol": 1.51, "RPBE": 1.02}}, "lowest_route_along_[1-21]": {"hops_in_a_repeat": 8, "repeat_A": {"[-101]": 2.53, "[1-21]": 4.38}, "highest_hop": 3, "migration_barrier_eV": {"r²SCAN": 1.34, "PBEsol": 1.51, "RPBE": 1.02}}}, {"defect": "P as an interstitial, or on a site beside an interstitial Cu atom", "searched": {"PET-MAD": {"starts": 146, "forms": 42, "paths": 1519}, "r²SCAN": {"forms": 4, "paths": 7, "further_tops_looked_at": 30}}, "forms": [{"form": "A", "P": {"height_A": -1.8, "neighbours_A": {"Cu": [2.12, 2.12, 2.13, 2.21, 2.27, 2.37, 2.47, 2.48]}, "next_atom_beyond_those_A": 2.96, "Voronoi_volume_A3": 9.7, "from_the_nearest_Cu_site_A": 1.1, "Bader_charge_e": -0.45}, "Cu_atom_farthest_off_a_site": {"height_A": -0.09, "neighbours_A": {"N": [1.97, 2.0, 2.01], "P": [2.12]}, "next_atom_beyond_those_A": 2.34, "Voronoi_volume_A3": 9.4, "from_the_nearest_Cu_site_A": 1.11}, "P_to_that_A": 2.12, "host_atoms_well_off_their_sites": 1, "over_the_lowest_form_eV": {"r²SCAN": 0.0}}, {"form": "B", "P": {"height_A": -2.12, "neighbours_A": {"Cu": [2.06, 2.13, 2.16, 2.17, 2.21, 2.36, 2.44, 2.61]}, "next_atom_beyond_those_A": 2.83, "Voronoi_volume_A3": 9.5, "from_the_nearest_Cu_site_A": 1.23, "Bader_charge_e": -0.45}, "host_atoms_well_off_their_sites": 1, "over_the_lowest_form_eV": {"r²SCAN": 0.36}}], "main_hops": [{"hop": 1, "between_forms": ["B", "A"], "atoms_that_move_A": [["P", 1.41], ["Cu", 0.92], ["Cu", 0.83]], "P_at_the_top": {"height_A": -1.96, "neighbours_A": {"Cu": [2.06, 2.07, 2.14, 2.24, 2.4, 2.44, 2.58]}, "next_atom_beyond_those_A": 2.7, "Voronoi_volume_A3": 10.2, "Bader_charge_e": -0.41}, "top_over_its_two_ends_eV": {"r²SCAN": [0.18, 0.54]}, "top_over_the_lowest_form_eV": {"r²SCAN": 0.54}}], "lowest_route_along_[-101]": {"hops_in_a_repeat": 5, "repeat_A": {"[-101]": 5.06, "[1-21]": 0.0}, "highest_hop": 1, "migration_barrier_eV": {"r²SCAN": 0.54, "PBEsol": 0.54, "RPBE": 0.38}}, "lowest_route_along_[1-21]": {"hops_in_a_repeat": 5, "repeat_A": {"[-101]": 2.53, "[1-21]": 4.38}, "highest_hop": 1, "migration_barrier_eV": {"r²SCAN": 0.54, "PBEsol": 0.54, "RPBE": 0.38}}}], "result": {"in the perfect crystal": {"carried_in_r²SCAN_by": "P in place of Cu, with one Cu vacancy", "activation_energy_eV": {"r²SCAN": 1.5, "PBEsol": 1.64, "RPBE": 1.29}}, "along [-101]": {"carried_in_r²SCAN_by": "P in place of Cu, with one Cu vacancy", "activation_energy_eV": {"r²SCAN": 1.46, "PBEsol": 1.81, "RPBE": 1.07}}, "along [1-21]": {"carried_in_r²SCAN_by": "P in place of Cu, with one Cu vacancy", "activation_energy_eV": {"r²SCAN": 1.46, "PBEsol": 1.81, "RPBE": 1.07}}, "segregation_energy_eV_negative_if_bound": {"r²SCAN": -0.22, "PBEsol": -0.35, "RPBE": -0.23}, "easiest_top_over_the_lowest_state_in_the_perfect_crystal_eV": {"r²SCAN": 1.24, "PBEsol": 1.45, "RPBE": 0.84}, "easiest_direction_less_the_perfect_crystal_eV": {"r²SCAN": -0.04, "PBEsol": 0.17, "RPBE": -0.22}, "agreement": "The methods disagree on the sign. In RPBE the activation energy is lower along the interface. In PBEsol the activation energy is higher along the interface. In r²SCAN the difference is within 0.05 eV of zero. They span 0.39 eV, or 177% of the largest.", "with_the_segregation_energy_counted": {"about": "That difference plus the segregation energy is the change in the activation energy of the flux of P, while it's dilute and in equilibrium with the perfect crystal. A strongly bound one soon fills its sites, and then gains less.", "easiest_direction_less_the_perfect_crystal_eV": {"r²SCAN": -0.26, "PBEsol": -0.19, "RPBE": -0.45}, "agreement": "The methods agree on the sign. In r²SCAN, PBEsol and RPBE that flux has a lower activation energy along the interface. They span 0.26 eV, or 58% of the largest."}, "log10_rates": {"about": "The common logarithm of (kT/h) exp(−E/kT), per second, with that activation energy as E. The prefactor is assumed, and entropies and correlation are left out, so it may be off by a few powers of ten.", "at_100_C": {"easiest direction": {"r²SCAN": -6.8, "PBEsol": -11.6, "RPBE": -1.6, "spread": 10.0}, "perfect crystal": {"r²SCAN": -7.4, "PBEsol": -9.3, "RPBE": -4.5, "spread": 4.8}}, "at_400_C": {"easiest direction": {"r²SCAN": 2.2, "PBEsol": -0.4, "RPBE": 5.1, "spread": 5.5}, "perfect crystal": {"r²SCAN": 1.9, "PBEsol": 0.9, "RPBE": 3.5, "spread": 2.6}}}}, "structures": {"of": "P in place of Cu, with one Cu vacancy, at the interface, relaxed in r²SCAN", "cell_A": [[7.5849, 4.3791, 0.0], [-7.5849, 4.3791, 0.0], [0.0, 0.0, 22.9093]], "interface_at_z_A": 11.45, "symbols": "Ti Ti Ti N N N Ti Ti Ti N N N Ti Ti Ti N N N Cu Cu Cu Cu Cu Cu Cu Cu Cu Cu Cu Cu N N N Ti Ti Ti N N N Ti Ti Ti N N N N N N Ti Ti Ti N N N Ti Ti Ti N N N N N N Ti Ti Ti N N N Ti Ti Ti N N N Cu Cu Cu Cu Cu Cu Cu Cu Cu Cu Cu Cu Cu Cu Cu Cu Cu Cu Cu Cu Cu Cu Cu Cu Cu Cu Cu Cu Cu Cu Cu Cu Cu Cu Cu Cu Cu Cu Cu Cu Cu Cu Cu Cu Cu Cu Cu Cu Cu Cu Cu Cu Cu Cu Cu Cu Cu Cu Cu Cu Cu Cu Cu Cu Cu Cu Cu Cu Cu Cu P", "lowest_form_A": [[1.69, 2.92, 18.44], [1.68, 0.01, 18.44], [4.21, 1.46, 18.44], [-0.0, 2.92, 19.38], [5.05, 0.01, 19.52], [2.52, 1.47, 19.52], [-0.84, 7.3, 18.44], [-0.85, 4.39, 18.44], [1.68, 5.84, 18.44], [-2.53, 7.3, 19.38], [2.52, 4.38, 19.52], [-0.0, 5.84, 19.52], [4.22, 7.3, 18.44], [4.21, 4.39, 18.44], [6.73, 5.84, 18.44], [2.52, 7.3, 19.38], [7.58, 4.38, 19.52], [5.05, 5.84, 19.52], [-0.0, 2.92, 21.28], [1.27, 0.71, 21.13], [3.8, 0.76, 21.13], [2.5, 2.93, 21.13], [-2.53, 7.3, 21.28], [-1.26, 5.09, 21.13], [1.27, 5.14, 21.13], [-0.03, 7.31, 21.13], [2.52, 7.3, 21.28], [3.8, 5.09, 21.13], [6.33, 5.14, 21.13], [5.03, 7.31, 21.13], [0.0, 2.93, 12.28], [5.06, 0.0, 12.27], [2.52, 1.44, 12.25], [3.38, 0.01, 13.34], [0.86, 1.44, 13.36], [3.34, 2.93, 13.22], [1.68, 0.0, 14.66], [4.2, 1.47, 14.65], [1.69, 2.93, 14.63], [2.52, 1.48, 15.88], [-0.01, 2.93, 15.89], [5.06, 0.0, 15.89], [0.84, 1.47, 17.11], [3.36, 2.93, 17.11], [3.37, 0.01, 17.11], [-2.53, 7.3, 12.38], [2.52, 4.42, 12.26], [-0.0, 5.84, 12.26], [0.87, 4.41, 13.36], [-1.68, 5.83, 13.33], [0.83, 7.31, 13.33], [-0.84, 4.39, 14.65], [1.68, 5.85, 14.66], [-0.84, 7.3, 14.66], [-0.01, 5.84, 15.89], [-2.54, 7.3, 15.88], [2.52, 4.38, 15.88], [-1.69, 5.85, 17.12], [0.84, 7.3, 17.11], [0.84, 4.39, 17.11], [2.52, 7.31, 12.4], [7.58, 4.39, 12.25], [5.06, 5.85, 12.27], [5.9, 4.4, 13.33], [3.38, 5.85, 13.34], [5.87, 7.31, 13.39], [4.2, 4.38, 14.65], [6.75, 5.84, 14.65], [4.21, 7.31, 14.66], [5.06, 5.85, 15.89], [2.53, 7.3, 15.88], [7.57, 4.39, 15.89], [3.37, 5.84, 17.11], [5.9, 7.3, 17.12], [5.89, 4.38, 17.12], [1.26, 2.18, 0.32], [2.53, 0.02, 0.32], [5.05, 0.0, 0.28], [3.77, 2.19, 0.32], [2.52, 1.46, 2.39], [1.26, 3.65, 2.38], [-1.28, 3.66, 2.38], [-0.01, 1.46, 2.38], [1.25, 0.74, 4.46], [-0.01, 2.92, 4.46], [2.51, 2.92, 4.45], [3.79, 0.73, 4.44], [2.52, 0.0, 6.5], [1.25, 2.2, 6.55], [3.78, 2.19, 6.5], [5.04, 0.0, 6.5], [1.28, 3.62, 8.65], [2.56, 1.46, 8.58], [-0.02, 1.44, 8.6], [-1.3, 3.67, 8.58], [3.74, 0.77, 10.68], [1.28, 0.91, 10.64], [-1.27, 6.56, 0.32], [-0.0, 4.39, 0.32], [2.52, 4.38, 0.28], [1.25, 6.57, 0.32], [-0.01, 5.84, 2.39], [-1.27, 8.04, 2.38], [-3.81, 8.03, 2.38], [-2.54, 5.84, 2.38], [-1.27, 5.11, 4.45], [-2.54, 7.3, 4.44], [-0.01, 7.31, 4.44], [1.25, 5.11, 4.46], [-0.01, 4.38, 6.55], [-1.27, 6.56, 6.5], [1.25, 6.58, 6.51], [2.5, 4.38, 6.53], [-1.27, 8.02, 8.56], [0.0, 5.87, 8.6], [-2.55, 5.84, 8.56], [-3.82, 8.03, 8.56], [0.04, 7.32, 10.67], [1.24, 5.01, 10.68], [-1.29, 5.15, 10.64], [-2.56, 7.31, 10.5], [3.79, 6.56, 0.32], [5.05, 4.39, 0.32], [7.58, 4.38, 0.28], [6.3, 6.57, 0.32], [5.04, 5.84, 2.39], [3.79, 8.03, 2.38], [1.25, 8.04, 2.38], [2.51, 5.84, 2.38], [3.77, 5.11, 4.46], [2.52, 7.3, 4.44], [5.05, 7.3, 4.45], [6.31, 5.12, 4.45], [5.05, 4.38, 6.5], [3.78, 6.57, 6.52], [6.3, 6.57, 6.55], [7.57, 4.38, 6.51], [3.79, 8.04, 8.57], [5.0, 5.82, 8.61], [2.5, 5.82, 8.58], [1.26, 8.06, 8.58], [5.1, 7.29, 10.66], [6.29, 5.09, 10.65], [3.72, 5.07, 10.68], [2.53, 7.31, 10.51], [-0.04, 2.94, 10.56]], "top_of_the_easiest_route_A": [[1.69, 2.92, 18.44], [1.68, 0.01, 18.44], [4.21, 1.46, 18.44], [-0.0, 2.92, 19.38], [5.05, 0.01, 19.52], [2.52, 1.47, 19.52], [-0.84, 7.3, 18.44], [-0.85, 4.39, 18.44], [1.68, 5.84, 18.44], [-2.53, 7.3, 19.38], [2.52, 4.38, 19.52], [-0.0, 5.84, 19.52], [4.22, 7.3, 18.44], [4.21, 4.39, 18.44], [6.73, 5.84, 18.44], [2.52, 7.3, 19.38], [7.58, 4.38, 19.52], [5.05, 5.84, 19.52], [-0.0, 2.92, 21.28], [1.27, 0.71, 21.13], [3.8, 0.76, 21.13], [2.5, 2.93, 21.13], [-2.53, 7.3, 21.28], [-1.26, 5.09, 21.13], [1.27, 5.14, 21.13], [-0.03, 7.31, 21.13], [2.52, 7.3, 21.28], [3.8, 5.09, 21.13], [6.33, 5.14, 21.13], [5.03, 7.31, 21.13], [0.04, 2.98, 12.35], [5.04, 0.02, 12.26], [2.53, 1.44, 12.36], [3.38, 0.02, 13.37], [0.85, 1.5, 13.31], [3.37, 2.94, 13.34], [1.68, 0.01, 14.67], [4.22, 1.47, 14.68], [1.69, 2.94, 14.68], [2.53, 1.48, 15.9], [-0.01, 2.94, 15.9], [5.06, 0.01, 15.9], [0.84, 1.47, 17.12], [3.37, 2.93, 17.12], [3.37, 0.01, 17.12], [-2.53, 7.32, 12.39], [2.52, 4.43, 12.35], [-0.0, 5.84, 12.27], [0.86, 4.41, 13.38], [-1.68, 5.86, 13.34], [0.83, 7.31, 13.3], [-0.85, 4.4, 14.66], [1.69, 5.87, 14.68], [-0.84, 7.32, 14.66], [-0.01, 5.86, 15.9], [-2.53, 7.31, 15.89], [2.53, 4.4, 15.9], [-1.69, 5.85, 17.12], [0.84, 7.31, 17.12], [0.84, 4.39, 17.12], [2.53, 7.32, 12.39], [7.58, 4.41, 12.23], [5.09, 5.86, 12.26], [5.9, 4.4, 13.34], [3.38, 5.86, 13.32], [5.94, 7.32, 13.29], [4.22, 4.4, 14.67], [6.74, 5.86, 14.65], [4.23, 7.31, 14.67], [5.06, 5.86, 15.89], [2.53, 7.31, 15.9], [7.58, 4.39, 15.88], [3.37, 5.85, 17.12], [5.9, 7.31, 17.12], [5.9, 4.39, 17.12], [1.26, 2.16, 0.31], [2.52, -0.01, 0.31], [5.04, -0.02, 0.27], [3.77, 2.17, 0.3], [2.51, 1.42, 2.35], [1.24, 3.61, 2.35], [-1.29, 3.62, 2.37], [-0.02, 1.42, 2.35], [1.24, 0.66, 4.4], [-0.04, 2.87, 4.41], [2.5, 2.86, 4.38], [3.76, 0.66, 4.4], [2.5, -0.14, 6.43], [1.22, 2.09, 6.42], [3.76, 2.09, 6.42], [5.0, -0.09, 6.5], [1.17, 3.54, 8.41], [2.46, 1.25, 8.4], [-0.09, 1.36, 8.56], [-1.3, 3.54, 8.65], [3.66, 0.66, 10.63], [1.18, 0.78, 10.64], [0.92, 4.23, 10.76], [-1.27, 6.54, 0.31], [-0.01, 4.37, 0.31], [2.51, 4.36, 0.26], [1.24, 6.55, 0.31], [-0.03, 5.8, 2.38], [-1.28, 7.99, 2.36], [-3.81, 7.99, 2.34], [-2.55, 5.8, 2.35], [-1.31, 5.06, 4.43], [-2.55, 7.24, 4.4], [-0.03, 7.24, 4.43], [1.22, 5.04, 4.41], [-0.08, 4.32, 6.48], [-1.31, 6.5, 6.5], [1.2, 6.47, 6.5], [2.48, 4.3, 6.41], [-1.27, 7.93, 8.57], [-0.05, 5.7, 8.66], [-2.56, 5.71, 8.53], [-3.78, 7.98, 8.38], [-0.05, 7.15, 10.67], [-1.42, 5.05, 10.68], [-2.67, 7.25, 10.48], [3.78, 6.54, 0.31], [5.05, 4.38, 0.31], [7.57, 4.36, 0.27], [6.29, 6.55, 0.31], [5.04, 5.8, 2.37], [3.78, 7.98, 2.36], [1.24, 7.99, 2.36], [2.5, 5.79, 2.35], [3.77, 5.04, 4.4], [2.5, 7.21, 4.41], [5.03, 7.23, 4.44], [6.31, 5.07, 4.42], [5.06, 4.32, 6.45], [3.76, 6.46, 6.49], [6.28, 6.51, 6.53], [7.57, 4.3, 6.48], [3.77, 7.9, 8.56], [5.0, 5.74, 8.63], [2.44, 5.74, 8.52], [1.19, 7.92, 8.56], [4.97, 7.17, 10.68], [6.24, 5.02, 10.68], [3.5, 4.94, 10.62], [2.44, 7.2, 10.51], [2.54, 2.76, 10.02]]}, "notes_on_the_results": {"doubts": ["For P as an interstitial, or on a site beside an interstitial Cu atom, at the interface: in this narrow cell its displaced atoms can form a row that closes on its own image, which is no lone defect. Such forms were set aside, with the hops whose proposed paths pass them. ", "For P as an interstitial, or on a site beside an interstitial Cu atom, at the interface: at its highest point in either direction the two sides have sheared by 0.4 Å, which one defect couldn't do to a wide interface, so that barrier may depend on the cell's width."]}, "run_times": ["search for forms and paths on the learned potential PET-MAD, 28 runs (107 to 148 atoms): 2 to 2,527 s each on 8 vCPUs (AMD EPYC, Intel Xeon).", "search for forms and paths on the learned potential PET-MAD, 4 runs (146 to 148 atoms): 43 to 4,911 s each on 16 vCPUs (AMD EPYC, Intel Xeon).", "force constants on the learned potential PET-MAD, from which DFT's optimiser starts, 13 runs (146 to 148 atoms): 66 to 197 s each on 8 vCPUs (AMD EPYC, Intel Xeon).", "r²SCAN relaxations of forms, paths and saddles in the DFT code, 21 runs (146 to 148 atoms): 13 to 152 s each on one H100.", "r²SCAN single point, with a search for lower electronic states, in the DFT code, 21 runs (107 to 148 atoms): 37 to 76 s each on one H100.", "PBEsol stresses of the perfect crystal, for its lattice, in the DFT code (1 atoms): 4 s on 16 vCPUs (AMD EPYC).", "PBEsol single point, with a search for lower electronic states, in the DFT code, 15 runs (107 to 148 atoms): 22 to 34 s each on one H100.", "RPBE stresses of the perfect crystal, for its lattice, in the DFT code (1 atoms): 5 s on 16 vCPUs (AMD EPYC).", "RPBE single point, with a search for lower electronic states, in the DFT code, 15 runs (107 to 148 atoms): 24 to 43 s each on one H100.", "r²SCAN relaxations of forms, paths and saddles in the DFT code, 8 runs (107 to 109 atoms): 103 to 1,361 s each on 8 vCPUs (AMD EPYC, AMD EPYC 9755, Intel Xeon 6975P-C)."]}